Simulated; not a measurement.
{"formula": "SnSiF6", "space_group": "C2/c", "property": "elastic stiffness", "method": {"name": "r²SCAN, from the stresses under strains of about 1% with the atoms relaxed, at 0 K", "program": "dft", "known_error": "In our tests of r²SCAN on semiconductors and insulators without moments, the bulk modulus was typically 6% from the measured one (167 crystals), and the shear modulus 4%, mostly too high (57)."}, "notes": ["The constants are the independent ones, in Voigt's notation, with x along a and y in the plane of a and b.", "The first three moduli are a polycrystal's, as Hill's means of Reuss's and Voigt's bounds, and they give the sound speeds and the Debye temperature. The hydrostatic bulk modulus is a single crystal's, in the limit of zero pressure. The minimum conductivity is Cahill's estimate of what vibrations alone would carry in the same solid fully disordered, at high temperature, and isn't the crystal's.", "An elastically stable crystal can still have unstable vibrations.", "The values leave out spin–orbit coupling.", "The remaining notes are on the crystal's structure and ground state.", "The gap of a halide in r²SCAN is typically 25 to 35% too narrow, by our tests."], "caution": "Some of these results are doubtful; see the notes after them.", "values": {"bulk_modulus_GPa": 27.7, "shear_modulus_GPa": 20.5, "young_modulus_GPa": 49.4, "poisson_ratio": 0.2, "elastically_stable": true, "elastic_constants_GPa": {"C11": 69.8, "C12": 4.6, "C13": 12.1, "C22": 51.8, "C23": 20.2, "C33": 59.1, "C44": 25.0, "C55": 29.5, "C66": 16.5, "C15": -8.1, "C25": 13.2, "C35": 7.4, "C46": 11.8}, "density_g_per_cm3": 4.24, "hydrostatic_bulk_modulus_GPa": 27.1, "bulk_modulus_bounds_GPa": [27.1, 28.3], "shear_modulus_bounds_GPa": [17.3, 23.8], "universal_anisotropy_index": 1.9, "bulk_over_shear_modulus": 1.35, "young_moduli_along_x_y_z_GPa": [63.7, 40.7, 49.2], "linear_compressibilities_along_x_y_z_per_TPa": [10.7, 16.2, 10.1], "longitudinal_sound_speed_km_per_s": 3.6, "transverse_sound_speed_km_per_s": 2.2, "mean_sound_speed_km_per_s": 2.43, "debye_temperature_K": 309, "minimum_lattice_thermal_conductivity_W_per_m_K": 0.82}, "structure": {"cell": {"a": 9.285, "b": 4.861, "c": 9.304, "beta": 103.39}, "sites": [["Sn", "4e", 0, 0.2367, 0.25], ["Si", "4c", 0.25, 0.25, 0], ["F", "8f", 0.0942, 0.3955, 0.8871], ["F", "8f", 0.1519, 0.0294, 0.5157], ["F", "8f", 0.2027, 0.3888, 0.1506]], "relaxed_in": "r²SCAN", "starting_structure": "a guess, made by putting other elements into another crystal's structure, and relaxing or resizing it with learned potentials"}, "ground_state": {"method": "r²SCAN", "program": "dft", "energy_above_hull_meV_per_atom": 0, "magnetic_order": "none"}, "notes_on_the_results": {"notes": ["The crystal is so anisotropic that its polycrystal's shear modulus, and what follows from that, is only a rough guide."]}, "run_times": {"this_property": ["r²SCAN relaxation in a fixed cell for the elastic constants, 9 runs (16 atoms, 100 k-points): from 8 s (3 steps) to 19 s (6 steps) on 16 vCPUs (AMD EPYC), summing to 2.2 min."]}}